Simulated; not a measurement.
{"reaction": "IrH(PF3)3 + N2O → IrH(O)(PF3)3 + N2", "what": "Oxidation in the gas: N2O gives its O to the metal.", "about": "One reaction of two uncharged molecules in the gas. The first is a precursor for atomic layer or chemical vapour deposition, a fragment of one or the product of its earlier exchanges, and the other a co-reactant, etchant, by-product or radical that it may meet. Such reactions run where doses overlap, and are only analogues of those on a surface. The reaction was listed by rule, so the same pair may react faster in another way, and its molecules may never have been made. Each is taken as a monomer, though some, such as BH3 and many of Al's, dimerise. Formulas show which atoms are joined, and no multiple bonds.", "method": {"program": "PySCF 2.15.1, in Gaussian basis sets with density fitting. Elements beyond Kr have scalar-relativistic core potentials, and lighter ones no relativity.", "search": "The learned potential OrbMol-v2 searched each molecule's shapes, conformers and spins. It sought the path from random guesses with the bonds half made, and by drawing the free molecules together, and followed each saddle down on both sides. Isomers of one complex are taken to interconvert freely.", "structures": "The lowest few forms of each molecule and the lowest path's saddles were relaxed in ωB97X-D3(BJ), in def2-TZVP with def2-SVP on C and H. So were that path's intermediates, and the reactants' complex and the deepest one where the potential binds them by over 34 kJ/mol, in one whole spin. That functional also gave the harmonic vibrations (by finite differences), the dipoles, the Mayer bond orders and the Hirshfeld charges, whose free atoms are spherical, spin-restricted Hartree–Fock ones.", "energies": "Single points on those structures in def2-TZVPD, with no counterpoise correction. ωB97M-V is the main method, and each molecule has the spin that is lowest in it. Open shells are unrestricted, and so is a singlet saddle, pair's complex or molecule with a partly filled d shell, where ωB97X-D3(BJ) finds that lower. Those states were tested for stability only in that functional, from which the others start. The d⁰ molecules of Cr, Ru and Os were tested too, unless a doubt says otherwise, but are taken as open shells only where all four functionals prefer that by 8 kJ/mol or more, since exact exchange favours it. Other singlet molecules are restricted and untested. r²SCAN has no exact exchange, and usually puts barriers too low. Spin–orbit coupling is left out, but for the levels of free O, OH and halogen atoms, which are from separate first-order PBE0 runs in our DFT code.", "thermal_terms": "Ideal gases at 1 bar, of rigid rotors with unscaled harmonic vibrations, each in one conformer. The entropy of modes under about 100 cm⁻¹ is damped by Grimme's formula. All the methods share these terms.", "rates": "Transition-state theory from the free reactants over each saddle, with Eckart's tunnelling. That is in series with their meeting, as hard spheres 5 Å across, and with the products' parting, by detailed balance with such a meeting (or for a single product, with its falling apart at kT/h). They're forward rates, in the limit of high pressure, with any complex in a steady state. An error of 10 kJ/mol changes one eightfold at 300 °C. The shared entropies' error can be tenfold too, and isn't in the spread."}, "known_errors": ["Against measurements on small molecules, ωB97M-V missed three of our five marks. Its reaction enthalpies are off by 7 kJ/mol on average (8%) in 27 cases with no transition metal, which passed, and by 20 (24%) in 14 with one, which missed. Its 16 rates of abstraction are off threefold on average, which passed. Its 12 other rates are off twentyfold, and their changes between like cases by 106%, which missed. The worst are its only two of transition metals: Ti(NMe2)4 with NH3 is ten million times too slow, for no known reason, and Fe(CO)4 with H2, which changes spin, 20,000 times too fast. Its 20 activation energies are off by 7 kJ/mol (42%), which missed. In that order CCSD(T), which lacks that Ti case, is off by 6%, 16%, elevenfold, eightfold and 21%. Four more cases have no calculated rate. Nearly all the rates are of silanes and germanes, and none is of Mo, W, Ru, Rh or Ir, nor of an exchange between centres, a silylation, an addition to an oxo or a transfer of O.", "In 47 random cases with a rate, most of them small, a separate search from other random starts gave one over ten times higher in 1 (2%), by 300,000 times, and over ten times lower in 2.", "DFT refines only the potential's lowest saddle for a stage, unless that fails. "], "caution": "Some of these results are doubtful; see the notes after them.", "molecules": {"IrH(PF3)3": {"spin": "singlet", "charges_e": ["Ir -0.23"], "dipole_D": 0.33, "symmetry_number": 1}, "N2O": {"spin": "singlet", "reacting_bonds": ["N–O 1.18 Å, order 1.74"], "charges_e": ["N +0.22"], "dipole_D": 0.16, "symmetry_number": 1}, "IrH(O)(PF3)3": {"spin": "triplet", "reacting_bonds": ["Ir–O 1.86 Å, order 1.28"], "charges_e": ["Ir -0.07"], "dipole_D": 1.47, "symmetry_number": 3}, "N2": {"spin": "singlet", "dipole_D": 0.0, "symmetry_number": 2}}, "reaction_enthalpy_at_298_K_kJ_mol": {"ωB97M-V": -35.2, "PW6B95-D3(BJ)": -12.2, "PBE0-D3(BJ)": -4.4, "r²SCAN-D4": -20.9, "range": "30.8 kJ/mol, 169% of their mean size", "signs": "agree"}, "of_which_zero_point_kJ_mol": -9.6, "reaction_entropy_at_298_K_J_mol_K": 1.8, "ωB97M-V_reaction_free_energy_at_1_bar_kJ_mol": {"100 °C": -35.6, "200 °C": -35.6, "300 °C": -35.7, "400 °C": -35.9}, "paths": [{"whole_spin": "singlet", "tries": 480, "path": "The lowest found. A lower one may exist.", "stages": [{"saddle_between": "the reactants' complex and the products' complex, by descents on the potential, whose saddle is like this one", "imaginary_mode_cm-1": "882i", "enthalpy_over_the_free_reactants_at_298_K_kJ_mol": {"ωB97M-V": 152.8, "PW6B95-D3(BJ)": 162.8, "PBE0-D3(BJ)": 164.3, "r²SCAN-D4": 132.9, "range": "31.4 kJ/mol, 20% of their mean size", "signs": "agree"}, "of_which_zero_point_kJ_mol": -4.9, "entropy_at_298_K_J_mol_K": -145.8, "parting": ["N–O 1.56 Å, order 0.63"], "forming": ["Ir–O 2.05 Å, order 0.59"], "charge_on_the_first_reactants_atoms_e": 0.01, "structure_Å": "Ir 0.00 0.00 0.00; F -0.83 -1.99 -2.45; P -1.42 -0.94 -1.47; F -2.19 -0.05 -2.49; F -2.63 -1.77 -0.94; F -1.27 2.56 -1.56; P -0.06 2.07 -0.71; F -0.08 3.18 0.39; F 1.08 2.69 -1.58; F -0.80 -1.10 2.98; P -1.16 -0.11 1.82; F -2.69 -0.41 1.74; F -1.23 1.19 2.69; H 1.11 0.59 1.03; N 3.65 -1.74 -0.62; N 2.56 -1.78 -0.72; O 1.13 -1.71 -0.10"}]}, {"whole_spin": "triplet", "tries": 624, "path": "The lowest that one search found. A lower one may exist.", "another_search": "Those tries were in two searches, and the other's path is 1.4 powers of ten slower at 300 °C in ωB97M-V.", "stages": [{"saddle_between": "the reactants' complex and an intermediate with both the old and the new bonds, by descents on the potential, whose saddle is like this one", "imaginary_mode_cm-1": "660i", "enthalpy_over_the_free_reactants_at_298_K_kJ_mol": {"ωB97M-V": 228.6, "PW6B95-D3(BJ)": 231.4, "PBE0-D3(BJ)": 221.1, "r²SCAN-D4": 204.6, "range": "26.8 kJ/mol, 12% of their mean size", "signs": "agree"}, "of_which_zero_point_kJ_mol": -3.3, "entropy_at_298_K_J_mol_K": -138.5, "parting": ["N–O 1.22 Å, order 1.44"], "forming": ["Ir–O 2.52 Å, order 0.17"], "charge_on_the_first_reactants_atoms_e": 0.08, "spin_on_them": 1.66, "structure_Å": "Ir 0.00 0.00 0.00; F -2.33 -0.39 2.32; P -1.08 -1.02 1.66; F -0.28 -1.42 2.93; F -1.66 -2.43 1.34; F 2.94 0.44 -1.31; P 1.42 0.47 -1.63; F 1.34 1.84 -2.36; F 1.44 -0.47 -2.87; F -2.56 1.99 0.68; P -1.24 1.87 -0.14; F -0.59 3.23 0.24; F -1.78 2.29 -1.54; H 0.88 -1.38 0.05; N 0.21 1.75 3.12; N 1.11 1.51 2.48; O 1.71 1.06 1.52"}, {"saddle_between": "an intermediate with both the old and the new bonds and the products' complex, by descents on the potential, whose saddle is like this one", "imaginary_mode_cm-1": "644i", "enthalpy_over_the_free_reactants_at_298_K_kJ_mol": {"ωB97M-V": 158.2, "PW6B95-D3(BJ)": 180.9, "PBE0-D3(BJ)": 176.5, "r²SCAN-D4": 150.8, "range": "30.1 kJ/mol, 18% of their mean size", "signs": "agree"}, "of_which_zero_point_kJ_mol": -6.8, "entropy_at_298_K_J_mol_K": -145.3, "parting": ["N–O 1.53 Å, order 0.73"], "forming": ["Ir–O 2.12 Å, order 0.61"], "charge_on_the_first_reactants_atoms_e": 0.31, "spin_on_them": 0.88, "structure_Å": "Ir 0.00 0.00 0.00; F -2.14 0.02 2.51; P -0.79 -0.58 2.00; F 0.10 -0.27 3.23; F -1.07 -2.07 2.23; F 2.88 0.61 -1.31; P 1.41 0.31 -1.70; F 1.20 1.43 -2.74; F 1.64 -0.89 -2.64; F -2.97 1.25 -0.68; P -1.48 1.63 -0.43; F -1.70 2.68 0.70; F -1.26 2.60 -1.62; H 1.13 -1.11 0.39; N -1.43 -0.43 -2.79; N -1.67 -1.38 -2.22; O -1.13 -1.61 -0.81"}]}], "rates": {"whole_spin": "singlet", "°C": [100, 200, 300, 400], "log10_rate_constant_cm3_per_molecule_and_s": {"ωB97M-V": [-35.3, -30.8, -27.8, -25.6], "PW6B95-D3(BJ)": [-36.7, -31.9, -28.7, -26.4], "PBE0-D3(BJ)": [-36.9, -32.0, -28.8, -26.5], "r²SCAN-D4": [-32.5, -28.6, -25.9, -24.1], "range": [4.4, 3.4, 2.9, 2.4]}, "ωB97M-V_log10_chance_per_collision": [-25.8, -21.3, -18.4, -16.3], "ωB97M-V_limited_at_300_°C_by": "a saddle", "ωB97M-V_tunnelling_factor_at_the_highest_saddle": [1.7, 1.4, 1.2, 1.2]}, "doubts": ["An open 5d shell has strong spin–orbit coupling, which is left out, and can move these energies by tens of kJ/mol.", "N2O's saddles are easily missed. In 49 such reactions of carbonyls, half as many tries again raised three rates (6%) by two to six powers of ten, so a far faster path may exist.", "Some of these results are doubtful; see the notes after them."], "notes_on_the_results": {"caution": ["No singlet minimum was found for IrH(O)(PF3)3. In ωB97X-D3(BJ) every such start rearranged, the best to a form at least 225 kJ/mol lower, in which a new P–O bond has formed. So the values below are for a high-lying triplet, and not for what the pair would really form."], "doubts": ["In ωB97X-D3(BJ) IrH(O)(PF3)3 has a singlet form at least 225 kJ/mol lower, in which a new P–O bond has formed, so it may not last.", "The rate is the singlet path's, which the products in their lowest spins can reach only by a change of spin. That crossing wasn't calculated, and can make it far slower, unless they can first form in that spin at little cost."]}, "run_times": ["search over shapes, conformers and spins, with the learned potential OrbMol-v2, 4 runs (2 to 15 atoms): 12 to 45 s each on 4 vCPUs (AMD EPYC, Intel Xeon).", "ωB97X-D3(BJ) relaxations and vibrations, and single points in four functionals, in PySCF, 2 runs (14 to 15 atoms): 2,361 to 6,078 s each on 32 vCPUs (AMD EPYC).", "ωB97X-D3(BJ) relaxations and vibrations, and single points in four functionals, in PySCF, 2 runs (2 to 3 atoms): 9 to 39 s each on 4 vCPUs (AMD EPYC).", "search for a reaction's path, with the learned potential OrbMol-v2, 6 runs (17 atoms): 538 to 1,110 s each on 16 vCPUs (AMD EPYC, Intel Xeon).", "ωB97X-D3(BJ) saddle search and vibrations, and single points in four functionals, in PySCF, 5 runs (17 atoms): 6,129 to 24,365 s each on 32 vCPUs (AMD EPYC, Intel Xeon)."]}